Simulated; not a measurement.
{"series": "Adsorption of water and the alcohols, ROH, on Ru(0001), with a quarter layer of O in hcp hollows (2×2)", "what_changes": "the group R", "about": "These values are gathered from the members' own records, and the series may have further members that aren't given here. A pair of members is compared in the methods that have both. The methods disagree on it if two put it in opposite orders, each by more than any stated margin, and it's otherwise too close to tell if one is within that margin. Signs are counted likewise. A percentage is null where the mean size is within the margin. Agreement between methods doesn't show that they're right.", "quantities": [{"quantity": "adsorption energy, in eV", "methods_and_checks": ["Plane-wave PAW DFT, with one adsorbate in a periodic slab's cell. A learned potential proposed the poses, r²SCAN+rVV10 relaxed the best, and the other functionals took its lowest structure, which they relaxed again on metals and left as it was elsewhere, so another form may be lower in them. Each value is for the lowest structure found in which the adsorbate stays whole, counted from the clean slab and the free adsorbate, and is negative for binding. A member that reacted in every start, or in effect in its lowest structure, is missing. Reactions weren't searched for and no barrier was calculated, so a member with no remark on a lower product may be only metastable too. Members can also differ in their cell, as each one's coverage shows, and unlike surfaces in their slab's thickness and in how fully they're ended."], "members": [{"member": "H2O", "note": "1.0 per nm²; O bonded to the surface's Ru at 2.24 Å; its class is unchecked against measurements", "r²SCAN+rVV10": -1.01, "rev-vdW-DF2": -0.85, "vdW-DF2": -0.66, "RPBE": -0.38}, {"member": "MeOH", "note": "1.0 per nm²; O bonded to the surface's Ru at 2.22 Å, hydrogen-bonded; its class is unchecked against measurements", "r²SCAN+rVV10": -1.16, "rev-vdW-DF2": -0.99, "vdW-DF2": -0.82, "RPBE": -0.33}, {"member": "EtOH", "note": "1.0 per nm²; O bonded to the surface's Ru at 2.21 Å, hydrogen-bonded; its class is unchecked against measurements", "r²SCAN+rVV10": -1.23, "rev-vdW-DF2": -1.04, "vdW-DF2": -0.86}, {"member": "iPrOH", "note": "1.0 per nm²; O bonded to the surface's Ru at 2.19 Å, hydrogen-bonded; its class is unchecked against measurements", "r²SCAN+rVV10": -1.32, "rev-vdW-DF2": -1.12, "vdW-DF2": -0.95}, {"member": "BuOH", "note": "1.0 per nm²; O bonded to the surface's Ru at 2.24 Å, hydrogen-bonded; its class is unchecked against measurements", "r²SCAN+rVV10": -1.41, "rev-vdW-DF2": -1.19, "vdW-DF2": -1.01}, {"member": "tBuOH", "note": "1.0 per nm²; O bonded to the surface's Ru at 2.23 Å, hydrogen-bonded; its class is unchecked against measurements", "r²SCAN+rVV10": -1.31, "rev-vdW-DF2": -1.09, "vdW-DF2": -0.93}, {"member": "phenol", "note": "1.0 per nm²; C bonded to the surface's Ru at 2.20 Å, hydrogen-bonded; its class is unchecked against measurements", "r²SCAN+rVV10": -1.24, "rev-vdW-DF2": -0.98, "vdW-DF2": -0.69}], "agreement": {"margin": 0.05, "all methods": {"on_each_member's_sign": {"agree": 7, "disagree": 0}, "on_each_pair's_order": {"agree": 14, "disagree": 1, "too_close_to_tell": 6}}, "rev-vdW-DF2 against r²SCAN+rVV10": {"on_each_member's_sign": {"agree": 7, "disagree": 0}, "on_each_pair's_order": {"agree": 16, "disagree": 0, "too_close_to_tell": 5}, "mean_difference": 0.203, "mean_absolute_difference_as_percent_of_the_mean_size": 16.4, "mean_absolute_difference_in_changes_between_members_as_percent_of_their_mean_size": 26.9}, "vdW-DF2 against r²SCAN+rVV10": {"on_each_member's_sign": {"agree": 7, "disagree": 0}, "on_each_pair's_order": {"agree": 16, "disagree": 1, "too_close_to_tell": 4}, "mean_difference": 0.394, "mean_absolute_difference_as_percent_of_the_mean_size": 31.8, "mean_absolute_difference_in_changes_between_members_as_percent_of_their_mean_size": 46.2}, "RPBE against r²SCAN+rVV10": {"on_each_member's_sign": {"agree": 2, "disagree": 0}, "on_each_pair's_order": {"agree": 0, "disagree": 0, "too_close_to_tell": 1}, "mean_difference": 0.73, "mean_absolute_difference_as_percent_of_the_mean_size": 67.3, "mean_absolute_difference_in_changes_between_members_as_percent_of_their_mean_size": 133.3}}}]}